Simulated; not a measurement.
{"series": "Pairs of a vacancy of Zn with a defect on a site of O in wurtzite ZnO, at the charge 0", "what_changes": "the partner", "about": "These values are gathered from the members' own records, and the series may have further members that aren't given here. A pair of members is compared in the methods that have both. The methods disagree on it if two put it in opposite orders, each by more than any stated margin, and it's otherwise too close to tell if one is within that margin. Signs are counted likewise. A percentage is null where the mean size is within the margin. Agreement between methods doesn't show that they're right.", "quantities": [{"quantity": "the relaxation volume, in Å³", "methods_and_checks": ["Plane-wave PAW DFT, from supercells' stresses, with each method on its own lattice. Against measurements, and as a share of their mean size, HSE06 missed the volumes of 12 dopants in Si, Ge, GaAs and diamond by 20% on average, the pressure shifts of 16 levels in Si, Ge, GaAs and InP by 19%, and the traceless dipoles of 6 defects in Si and diamond by 26%, with every clear sign right. Most of those levels' shifts are largely the band's own. No other host was checked, and so no oxide or nitride."], "members": [{"member": "F on a site of O", "HSE06": 5.4, "DD-r²SCAN": 4.8, "HSEsol": 4.3}, {"member": "S on a site of O", "HSE06": 4.8, "DD-r²SCAN": 3.7, "r²SCAN": 3.0}, {"member": "a vacancy of O", "HSE06": 8.7, "DD-r²SCAN": 7.9, "r²SCAN": 7.2, "HSEsol": 8.0}], "agreement": {"margin": 0.7, "all methods": {"on_each_member's_sign": {"agree": 3, "disagree": 0}, "on_each_pair's_order": {"agree": 2, "disagree": 0, "too_close_to_tell": 1}}, "DD-r²SCAN against HSE06": {"on_each_member's_sign": {"agree": 3, "disagree": 0}, "on_each_pair's_order": {"agree": 2, "disagree": 0, "too_close_to_tell": 1}, "mean_difference": -0.833, "mean_absolute_difference_as_percent_of_the_mean_size": 13.2, "mean_absolute_difference_in_changes_between_members_as_percent_of_their_mean_size": 12.8}, "HSEsol against HSE06": {"on_each_member's_sign": {"agree": 2, "disagree": 0}, "on_each_pair's_order": {"agree": 1, "disagree": 0}, "mean_difference": -0.9, "mean_absolute_difference_as_percent_of_the_mean_size": 12.8, "mean_absolute_difference_in_changes_between_members_as_percent_of_their_mean_size": 12.1}, "r²SCAN against HSE06": {"on_each_member's_sign": {"agree": 2, "disagree": 0}, "on_each_pair's_order": {"agree": 1, "disagree": 0}, "mean_difference": -1.65, "mean_absolute_difference_as_percent_of_the_mean_size": 24.4, "mean_absolute_difference_in_changes_between_members_as_percent_of_their_mean_size": 7.7}}}]}